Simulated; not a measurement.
{"series": "Selective deposition: HfI₄ [hafnium tetraiodide] on a layer of BuPO₃H₂ [butylphosphonic acid] on each surface", "what_changes": "the surface", "about": "These values are gathered from the members' own records, and the series may have further members that aren't given here. A pair of members is compared in the methods that have both. The methods disagree on it if two put it in opposite orders, each by more than any stated margin, and it's otherwise too close to tell if one is within that margin. Signs are counted likewise. A percentage is null where the mean size is within the margin. Agreement between methods doesn't show that they're right.", "quantities": [{"quantity": "the whole precursor's adsorption energy on the full layer, in eV", "methods_and_checks": ["Plane-wave PAW DFT on slabs in the DFT code. Learned potentials proposed the structures, r²SCAN+rVV10 converged them, and any other method is a single point on those. Energies have no zero-point terms. Each member has the fastest of its searched reactions, by transition-state theory at 250 °C and 10 Pa, so the sort can change along the series. A product can fall back until its by-product leaves, or until a further step uses it up, which is assumed to take a second. An H atom that splits off an arriving molecule on a metal is assumed not to return. The layer is one packing in a small periodic cell, on an ideal slab, and a missing molecule repeats in every cell. A real layer has a range of gaps, and boundaries and dirt, and can spread aside to make room. A co-reactant can also change it, as by hydrolysing a silane's remaining ligands. So these numbers don't say whether a real film grows. No barrier in a layer has been checked against a measurement. Forty cases on layers were searched again, from another seed and with twice the effort. In r²SCAN+rVV10, 76 bound states moved by 0.06 eV on average (5% of the binding), and three were lower by 0.2 to 0.9 eV. 126 reactions' tops moved by 0.15 eV (13% of their mean distance from the gas's level): 12 were lower by 0.2 to 1.3 eV, and 14 higher by 0.2 to 1.0. So the fastest rate at 250 °C moved over a hundredfold on 17 of 75 faces. Both searches share their potentials and their rules for sites, and can miss the same path. These are calculated steps on ideal slabs, and no forecast of whether or where a film grows, even where the methods agree. A rule that we built on such steps called 22 of 50 published cases of selective deposition rightly (44%), where always saying “no selectivity” gets 25."], "members": [{"member": "amorphous HfO₂ with 6.7 OH per nm²", "r²SCAN+rVV10": -0.61, "rev-vdW-DF2": -0.53, "optB88-vdW": -0.8, "HSE06-D3(BJ)": -0.85, "ωB97M-V": -0.74}, {"member": "amorphous SiO₂ with 4.1 OH per nm²", "r²SCAN+rVV10": -1.67, "rev-vdW-DF2": -1.22, "optB88-vdW": -1.69, "HSE06-D3(BJ)": -2.02, "ωB97M-V": -2.13}]}, {"quantity": "the energy of the fastest reaction's top on the full layer, from the reactants, in eV"}, {"quantity": "the whole precursor's adsorption energy on the layer with one molecule missing, in eV", "methods_and_checks": ["Plane-wave PAW DFT on slabs in the DFT code. Learned potentials proposed the structures, r²SCAN+rVV10 converged them, and any other method is a single point on those. Energies have no zero-point terms. Each member has the fastest of its searched reactions, by transition-state theory at 250 °C and 10 Pa, so the sort can change along the series. A product can fall back until its by-product leaves, or until a further step uses it up, which is assumed to take a second. An H atom that splits off an arriving molecule on a metal is assumed not to return. The layer is one packing in a small periodic cell, on an ideal slab, and a missing molecule repeats in every cell. A real layer has a range of gaps, and boundaries and dirt, and can spread aside to make room. A co-reactant can also change it, as by hydrolysing a silane's remaining ligands. So these numbers don't say whether a real film grows. No barrier in a layer has been checked against a measurement. Forty cases on layers were searched again, from another seed and with twice the effort. In r²SCAN+rVV10, 76 bound states moved by 0.06 eV on average (5% of the binding), and three were lower by 0.2 to 0.9 eV. 126 reactions' tops moved by 0.15 eV (13% of their mean distance from the gas's level): 12 were lower by 0.2 to 1.3 eV, and 14 higher by 0.2 to 1.0. So the fastest rate at 250 °C moved over a hundredfold on 17 of 75 faces. Both searches share their potentials and their rules for sites, and can miss the same path. These are calculated steps on ideal slabs, and no forecast of whether or where a film grows, even where the methods agree. A rule that we built on such steps called 22 of 50 published cases of selective deposition rightly (44%), where always saying “no selectivity” gets 25."], "members": [{"member": "amorphous HfO₂ with 6.7 OH per nm²", "r²SCAN+rVV10": -1.53, "rev-vdW-DF2": -1.28, "optB88-vdW": -1.55, "HSE06-D3(BJ)": -2.03, "ωB97M-V": -1.87}, {"member": "amorphous SiO₂ with 4.1 OH per nm²", "r²SCAN+rVV10": -2.17, "rev-vdW-DF2": -1.81, "optB88-vdW": -2.3, "HSE06-D3(BJ)": -2.5, "ωB97M-V": -2.63}]}, {"quantity": "the energy of the fastest reaction's top on the layer with one molecule missing, from the reactants, in eV"}]}